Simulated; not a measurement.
{"material": "Ima2 Sr₂In₂O₅(100) on Pm-3m PbTiO₃(110)", "family": "junctions of semiconductors and insulators", "design": {"substrate": "PbTiO3 Pm-3m", "film": "Sr2In2O5", "fit": 1}, "method": "One abrupt interface between two stoichiometric slabs in vacuum, at 0 K, with the film strained to the substrate. Indices are on the axes of each space group's standard setting. Each crystal was relaxed beforehand in r²SCAN+rVV10 in VASP. The learned potential PET-MAD ranked its faces and endings, and with D3 chose the arrangement, and but for magnetic metals and some other magnets set the film's thinning and inner displacements and each slab's far face, which DFT holds as they are. r²SCAN+rVV10 in our DFT code (PAW, 480 eV, dipole correction) relaxed up to 6 Å on each side of the interface, and the same atoms of each slab alone, for up to three pairs of endings. The values are those of the pair with the highest work of separation less the cost of its two cuts, which is the potential's less what the bare slabs gain in DFT. That pair's bare film is then compared, by its shape, with a table, made once beforehand, of the substrates that this library's calculations relaxed for the same cut of its face. Here the most like of them lies clearly above the lowest in a cell that tiles this one, of those with no more paired anions. So the film is also started from that lowest slab, strained to fit, and relaxed and run in the same way as the search's. It ends 0.63 J/m² lower, so the work of separation, the film's bare levels and the dipole are that film's. The field that carries the film's band edges to the interface in the joined cell is still fitted with the search's own film. Band edges are those of the unstrained bulk crystals in HSE06, plus any spin–orbit shift, lined up by the atoms' potentials in each slab's middle, and followed to the interface along any field there. The spin–orbit shifts of PbTiO₃ are HSE06's own, on that build. They're how far the whole zone's edges move, against the mean potential, when the coupling is turned on. The spin–orbit shifts of Sr₂In₂O₅ are from r²SCAN in VASP. For Sr₂In₂O₅, VASP's first run ended with a residual of over 0.02 in its density, so the shifts are a second's, which left the kinetic energy's density unmixed.", "check_against_measurements": {"summary": "The valence offsets were compared with published measurements on 103 pairs, whatever face was measured, and the conduction offsets on 40, many of them derived from measured gaps. They were 0.91 and 0.93 eV off (root mean square). Half of the valence offsets were within 0.38 eV, but 19 missed by over 1 eV, and the worst by 3.9 eV. Sorted afterwards, those with a face that is said to be made neutral by a partly filled plane, or with a warning of a field, did no better than predicting no change, and those with a gap of over 6 eV were about 1.2 eV off. The work and the dipole are unchecked. About a fifth of the library was added after this comparison: most of its magnets, ordered alloys and semimetals, every crystal of over 24 atoms, and those with Pr, Nd or a noble gas.", "properties": {"valence offset": {"bar": "missed, with a mean error in a change of 0.92 eV, against a bar of 0.35 and 1.76 for predicting no change", "least_change_taken_as_resolved": "0.95 eV"}, "conduction offset": {"bar": "missed, with a mean error in a change of 0.70 eV, against a bar of 0.35 and 1.42 for predicting no change", "least_change_taken_as_resolved": "0.95 eV"}}}, "known_limit": "Our DFT code often warns that a k-mesh, which is shifted off Γ, lacks the crystal's symmetry. For 107 bulk crystals with that warning, the HSE06 gaps were within 0.1 eV of VASP's. Its effect on the slabs is untested.", "warnings": ["Nothing tests how far the two crystals would react in time, or whether this interface could be grown. Other faces, endings or oxygen contents can give very different values."], "caution": "Some of these results are doubtful; see the notes after them.", "substrate": {"formula": "PbTiO3", "space_group": "Pm-3m", "lattice_lengths_A": [3.93, 3.93, 3.93], "face": "(110)", "cells_in_the_ending": 1, "outer_planes_before_relaxing": "O, PbTiO at 1.4 Å, O₂ at 2.8 Å (the cut goes through a plane of O₂, and leaves it partly filled, with O)", "on_the_relaxed_bare_face": "each element's outermost atom lies at a depth of 0.0 Å for Pb, 0.3 Å for O and 1.8 Å for Ti", "hse06_gap_eV": 2.69, "r2scan_rvv10_gap_without_spin_orbit_coupling_eV": 1.91, "spin_orbit_coupling_included": true, "bare_ionisation_energy_eV": null, "bare_electron_affinity_eV": null}, "film": {"formula": "Sr2In2O5", "space_group": "Ima2", "lattice_lengths_A": [15.853, 6.059, 5.819], "face": "(100)", "cells_in_the_ending": 1, "outer_planes_before_relaxing": "InO, O₂ at 1.8 Å, Sr₂ at 2.3 Å (the cut goes through a plane of In₂O₂, and leaves it partly filled, with InO)", "on_the_relaxed_bare_face": "each element's outermost atom lies at a depth of 0.0 Å for Sr, 0.4 Å for O and 1.4 Å for In", "note": "The lattice lengths are the unstrained crystal's, and the bare levels the strained film's.", "hse06_gap_eV": 2.3, "r2scan_rvv10_gap_without_spin_orbit_coupling_eV": 1.4, "spin_orbit_coupling_included": true, "bare_ionisation_energy_eV": 4.3, "bare_electron_affinity_eV": 2.0}, "fit": "2 cells of Sr₂In₂O₅(100) on 3 of PbTiO₃(110), with [001] along [1-10], in 65.5 Å² and 213 atoms; the film is strained by −2.7% and −4.5% in the plane and +3.9% along its normal", "values": {"valence_offset_eV": 0.25, "conduction_offset_eV": -0.14, "work_of_separation_J_per_m2": null, "shortest_distance_across_A": 1.92, "interface_dipole_eV": null, "alignment": "between types I and II, as the two conduction edges are nearly level"}, "standard_errors": {"valence_offset_eV": 0.06, "conduction_offset_eV": 0.06, "interface_dipole_eV": null}, "definitions": {"valence_offset_eV": "The film's valence edge less the substrate's.", "conduction_offset_eV": "The film's conduction edge less the substrate's.", "work_of_separation_J_per_m2": "The energy to part the interface into two relaxed slabs, with the film still strained.", "shortest_distance_across_A": "The shortest distance between an atom of the substrate and one of the film.", "interface_dipole_eV": "How far joining raises the film's levels against the substrate's, from where a common vacuum level puts them.", "standard_errors": "Rough allowances for tied endings, a field in a slab, charge in r²SCAN's bands or a semimetal's gap on the k-mesh. They aren't statistical, and leave out the method's own error."}, "search": ["PbTiO₃ ends, before relaxing and in one cell of its face, in O, PbTiO at 1.4 Å, O₂ at 2.8 Å (the cut goes through a plane of O₂, and leaves it partly filled, with O)", "Sr₂In₂O₅ ends, before relaxing and in one cell of its face, in InO, O₂ at 1.8 Å, Sr₂ at 2.3 Å (the cut goes through a plane of In₂O₂, and leaves it partly filled, with InO)"], "other_endings": [], "bonding": "shortest distance across 1.92 Å (O–Ti, the film's atom first); contacts within 1.17 times their covalent radii and 0.7 Å of both atoms' shortest: O–Ti 3.1 per nm² at 1.92–2.20 Å, In–O 7.6 per nm² at 2.09–2.29 Å, O–Pb 3.1 per nm² at 2.24–2.42 Å, Sr–O 3.1 per nm² at 2.65–2.98 Å", "structure": {"cell_A": [[0.0, 5.557, 0.0], [-11.789, 0.0, 0.0], [0.0, 0.0, 60.48]], "symbols": "O Pb Ti O O O Pb Ti O O O Pb Ti O O O Pb Ti O O O Pb Ti O O O Pb Ti O O O Pb Ti O O O Pb Ti O O O Pb Ti O O O Pb Ti O O O Pb Ti O O O Pb Ti O O O Pb Ti O O O Pb Ti O O O Pb Ti O O O Pb Ti O O O Pb Ti O O O Pb Ti O O O Pb Ti O O O Pb Ti O O O Pb Ti O O In O O O Sr Sr O O In In O O Sr Sr O O In In O O O O Sr Sr O O In In O O Sr Sr O O In In O O O O Sr Sr O O In In O O Sr Sr O O In O In O O O Sr Sr O O In In O O Sr Sr O O In In O O O O Sr Sr O O In In O O Sr Sr O O In In O O O O Sr Sr O O In In O O Sr Sr O O In O", "substrate_atoms": 105, "positions_from_the_learned_potential_A": [[-5.88, 3.83, 7.74], [-7.84, 4.95, 8.19], [-5.88, 2.84, 9.37], [-7.85, 2.86, 9.19], [-5.89, 1.23, 10.35], [-5.9, 4.08, 10.64], [-7.81, 3.03, 12.06], [-5.81, 0.15, 11.85], [-7.87, 5.51, 11.98], [-5.89, 4.17, 13.3], [-5.89, 1.39, 13.3], [-7.86, 0.0, 14.69], [-5.89, 2.78, 14.69], [-7.86, 2.78, 14.69], [-5.89, 1.39, 16.08], [-5.89, 4.17, 16.08], [-7.86, 2.78, 17.47], [-5.89, 0.0, 17.47], [-7.86, 0.0, 17.47], [-5.89, 4.17, 18.86], [-5.89, 1.39, 18.86], [-7.86, 0.0, 20.25], [-5.89, 2.78, 20.25], [-7.86, 2.78, 20.25], [-5.93, 1.33, 21.61], [-5.94, 4.12, 21.66], [-7.86, 2.98, 22.92], [-5.81, 0.08, 23.01], [-7.88, 5.44, 23.07], [-5.81, 4.2, 24.45], [-5.83, 1.36, 24.45], [-8.08, 0.21, 25.78], [-5.88, 2.84, 25.57], [-7.81, 2.73, 25.68], [-6.07, 3.17, 27.61], [-1.95, 3.83, 7.74], [-3.91, 4.95, 8.19], [-1.95, 2.84, 9.37], [-3.92, 2.86, 9.19], [-1.96, 1.23, 10.35], [-1.97, 4.08, 10.64], [-3.88, 3.03, 12.06], [-1.88, 0.15, 11.85], [-3.94, 5.51, 11.98], [-1.96, 4.17, 13.3], [-1.96, 1.39, 13.3], [-3.93, 0.0, 14.69], [-1.96, 2.78, 14.69], [-3.93, 2.78, 14.69], [-1.96, 1.39, 16.08], [-1.96, 4.17, 16.08], [-3.93, 2.78, 17.47], [-1.96, 0.0, 17.47], [-3.93, 0.0, 17.47], [-1.96, 4.17, 18.86], [-1.96, 1.39, 18.86], [-3.93, 0.0, 20.25], [-1.96, 2.78, 20.25], [-3.93, 2.78, 20.25], [-1.97, 1.33, 21.64], [-1.97, 4.07, 21.68], [-3.74, 2.92, 23.02], [-1.89, 0.09, 23.11], [-3.94, 5.48, 22.94], [-2.09, 4.06, 24.42], [-2.06, 1.28, 24.49], [-3.46, 5.48, 25.88], [-1.83, 2.82, 26.06], [-4.02, 2.75, 26.03], [-1.88, 4.2, 27.17], [-9.81, 3.83, 7.74], [-11.77, 4.95, 8.19], [-9.81, 2.84, 9.37], [-11.78, 2.86, 9.19], [-9.82, 1.23, 10.35], [-9.83, 4.08, 10.64], [-11.74, 3.03, 12.06], [-9.74, 0.15, 11.85], [-0.01, 5.51, 11.98], [-9.82, 4.17, 13.3], [-9.82, 1.39, 13.3], [0.0, 0.0, 14.69], [-9.82, 2.78, 14.69], [0.0, 2.78, 14.69], [-9.82, 1.39, 16.08], [-9.82, 4.17, 16.08], [0.0, 2.78, 17.47], [-9.82, 0.0, 17.47], [0.0, 0.0, 17.47], [-9.82, 4.17, 18.86], [-9.82, 1.39, 18.86], [0.0, 0.0, 20.25], [-9.82, 2.78, 20.25], [0.0, 2.78, 20.25], [-9.83, 1.37, 21.68], [-9.82, 4.15, 21.6], [-0.06, 2.98, 23.0], [-9.82, 0.06, 23.03], [-0.01, 5.44, 22.98], [-9.88, 3.95, 24.23], [-9.78, 1.16, 24.55], [-11.51, 0.24, 27.19], [-9.94, 2.84, 25.68], [-11.76, 2.64, 25.92], [-9.65, 4.23, 26.93], [-9.04, 3.32, 52.47], [-10.94, 3.34, 52.74], [-2.36, 3.42, 50.65], [-0.22, 0.72, 50.45], [-2.57, 0.5, 50.04], [-11.68, 3.24, 50.31], [-9.86, 1.75, 48.49], [-10.33, 4.51, 48.56], [-2.75, 3.37, 48.2], [-11.59, 0.59, 48.39], [-1.09, 2.19, 47.98], [-1.51, 4.98, 48.01], [-8.77, 0.71, 46.47], [-11.49, 3.47, 46.46], [-9.08, 3.27, 45.97], [-11.18, 0.5, 45.97], [-0.13, 0.88, 44.12], [-2.44, 3.66, 44.13], [-0.45, 2.97, 44.12], [-2.13, 0.2, 44.13], [-11.19, 0.5, 42.27], [-9.07, 3.27, 42.27], [-11.49, 3.47, 41.79], [-8.76, 0.7, 41.78], [-1.3, 4.84, 40.28], [-1.26, 2.07, 40.28], [-11.6, 0.66, 40.01], [-2.76, 3.44, 40.01], [-10.09, 4.85, 39.74], [-10.14, 2.07, 39.73], [-11.71, 3.49, 38.23], [-2.65, 0.7, 38.23], [-0.23, 0.49, 37.74], [-2.34, 3.28, 37.74], [-8.98, 3.65, 35.89], [-11.29, 0.88, 35.89], [-9.29, 0.19, 35.89], [-10.97, 2.98, 35.89], [-2.35, 3.28, 34.04], [-0.23, 0.49, 34.04], [-2.72, 0.68, 33.54], [-11.72, 3.43, 33.53], [-10.33, 2.14, 31.77], [-9.99, 4.95, 32.13], [-2.81, 3.3, 31.75], [-11.67, 0.53, 31.79], [-1.56, 1.67, 31.46], [-1.07, 4.41, 31.48], [-8.97, 0.56, 30.02], [-11.57, 3.16, 29.82], [-8.97, 3.62, 29.64], [-11.47, 0.42, 29.43], [-4.07, 2.28, 28.13], [-2.19, 1.46, 27.37], [-3.15, 3.32, 52.47], [-5.04, 3.34, 52.74], [-8.25, 3.42, 50.65], [-6.12, 0.72, 50.45], [-8.47, 0.5, 50.04], [-5.79, 3.24, 50.31], [-3.96, 1.75, 48.49], [-4.43, 4.51, 48.56], [-8.65, 3.37, 48.2], [-5.7, 0.59, 48.39], [-6.98, 2.19, 47.98], [-7.41, 4.98, 48.01], [-2.87, 0.71, 46.47], [-5.6, 3.47, 46.46], [-3.18, 3.27, 45.97], [-5.29, 0.5, 45.97], [-6.03, 0.88, 44.12], [-8.34, 3.66, 44.13], [-6.35, 2.97, 44.12], [-8.02, 0.2, 44.13], [-5.29, 0.5, 42.27], [-3.18, 3.27, 42.27], [-5.6, 3.47, 41.79], [-2.87, 0.7, 41.78], [-7.19, 4.84, 40.28], [-7.15, 2.07, 40.28], [-5.7, 0.66, 40.01], [-8.65, 3.44, 40.01], [-4.2, 4.85, 39.74], [-4.25, 2.07, 39.73], [-5.82, 3.49, 38.23], [-8.54, 0.7, 38.23], [-6.13, 0.49, 37.74], [-8.24, 3.28, 37.74], [-3.08, 3.65, 35.89], [-5.39, 0.88, 35.89], [-3.4, 0.19, 35.89], [-5.07, 2.98, 35.89], [-8.24, 3.28, 34.04], [-6.13, 0.49, 34.04], [-8.47, 0.71, 33.55], [-5.83, 3.62, 33.64], [-4.44, 2.23, 32.34], [-4.11, 4.93, 31.94], [-8.67, 3.42, 31.81], [-5.62, 0.76, 31.64], [-7.28, 1.98, 31.33], [-7.12, 4.86, 31.62], [-2.44, 0.15, 29.7], [-5.69, 3.62, 30.18], [-3.29, 3.43, 29.61], [-4.93, 0.88, 29.43], [-8.13, 3.07, 27.9], [-9.4, 1.48, 27.36]], "relaxed_positions_A": [[-5.88, 3.83, 7.74], [-7.84, 4.95, 8.19], [-5.88, 2.84, 9.37], [-7.85, 2.86, 9.19], [-5.89, 1.23, 10.35], [-5.9, 4.08, 10.64], [-7.81, 3.03, 12.06], [-5.81, 0.15, 11.85], [-7.87, 5.51, 11.98], [-5.89, 4.17, 13.3], [-5.89, 1.39, 13.3], [-7.86, 0.0, 14.69], [-5.89, 2.78, 14.69], [-7.86, 2.78, 14.69], [-5.89, 1.39, 16.08], [-5.89, 4.17, 16.08], [-7.86, 2.78, 17.47], [-5.89, 0.0, 17.47], [-7.86, 0.0, 17.47], [-5.89, 4.17, 18.86], [-5.89, 1.39, 18.86], [-7.86, 0.0, 20.25], [-5.89, 2.78, 20.25], [-7.86, 2.78, 20.25], [-5.93, 1.33, 21.61], [-5.94, 4.13, 21.65], [-7.87, 2.96, 22.94], [-5.81, 0.07, 23.0], [-7.87, 5.44, 23.08], [-5.8, 4.19, 24.43], [-5.83, 1.37, 24.45], [-8.07, 0.22, 25.8], [-5.88, 2.84, 25.57], [-7.8, 2.75, 25.67], [-6.07, 3.15, 27.61], [-1.95, 3.83, 7.74], [-3.91, 4.95, 8.19], [-1.95, 2.84, 9.37], [-3.92, 2.86, 9.19], [-1.96, 1.23, 10.35], [-1.97, 4.08, 10.64], [-3.88, 3.03, 12.06], [-1.88, 0.15, 11.85], [-3.94, 5.51, 11.98], [-1.96, 4.17, 13.3], [-1.96, 1.39, 13.3], [-3.93, 0.0, 14.69], [-1.96, 2.78, 14.69], [-3.93, 2.78, 14.69], [-1.96, 1.39, 16.08], [-1.96, 4.17, 16.08], [-3.93, 2.78, 17.47], [-1.96, 0.0, 17.47], [-3.93, 0.0, 17.47], [-1.96, 4.17, 18.86], [-1.96, 1.39, 18.86], [-3.93, 0.0, 20.25], [-1.96, 2.78, 20.25], [-3.93, 2.78, 20.25], [-1.96, 1.34, 21.64], [-1.96, 4.08, 21.67], [-3.74, 2.9, 23.03], [-1.89, 0.08, 23.1], [-3.94, 5.49, 22.93], [-2.1, 4.07, 24.43], [-2.08, 1.29, 24.48], [-3.47, 5.49, 25.87], [-1.83, 2.84, 26.06], [-4.01, 2.77, 26.03], [-1.87, 4.21, 27.18], [-9.81, 3.83, 7.74], [-11.77, 4.95, 8.19], [-9.81, 2.84, 9.37], [-11.78, 2.86, 9.19], [-9.82, 1.23, 10.35], [-9.83, 4.08, 10.64], [-11.74, 3.03, 12.06], [-9.74, 0.15, 11.85], [-0.01, 5.51, 11.98], [-9.82, 4.17, 13.3], [-9.82, 1.39, 13.3], [0.0, 0.0, 14.69], [-9.82, 2.78, 14.69], [0.0, 2.78, 14.69], [-9.82, 1.39, 16.08], [-9.82, 4.17, 16.08], [0.0, 2.78, 17.47], [-9.82, 0.0, 17.47], [0.0, 0.0, 17.47], [-9.82, 4.17, 18.86], [-9.82, 1.39, 18.86], [0.0, 0.0, 20.25], [-9.82, 2.78, 20.25], [0.0, 2.78, 20.25], [-9.83, 1.38, 21.69], [-9.82, 4.16, 21.59], [-0.05, 2.95, 22.99], [-9.82, 0.05, 23.04], [-0.01, 5.45, 22.98], [-9.88, 3.93, 24.22], [-9.76, 1.16, 24.57], [-11.54, 0.24, 27.17], [-9.93, 2.84, 25.69], [-11.76, 2.64, 25.91], [-9.64, 4.24, 26.91], [-9.05, 3.31, 52.47], [-10.94, 3.34, 52.74], [-2.36, 3.42, 50.64], [-0.23, 0.72, 50.45], [-2.58, 0.49, 50.04], [-11.69, 3.24, 50.31], [-9.86, 1.74, 48.48], [-10.33, 4.5, 48.55], [-2.76, 3.36, 48.2], [-11.6, 0.59, 48.39], [-1.09, 2.18, 47.97], [-1.52, 4.97, 48.01], [-8.77, 0.7, 46.47], [-11.49, 3.47, 46.46], [-9.08, 3.26, 45.97], [-11.19, 0.49, 45.97], [-0.14, 0.87, 44.12], [-2.45, 3.65, 44.12], [-0.46, 2.97, 44.12], [-2.13, 0.19, 44.12], [-11.19, 0.5, 42.27], [-9.08, 3.27, 42.27], [-11.49, 3.47, 41.78], [-8.77, 0.7, 41.78], [-1.3, 4.83, 40.28], [-1.26, 2.06, 40.28], [-11.6, 0.65, 40.0], [-2.76, 3.43, 40.01], [-10.1, 4.84, 39.74], [-10.15, 2.06, 39.73], [-11.72, 3.48, 38.23], [-2.65, 0.69, 38.23], [-0.24, 0.49, 37.74], [-2.35, 3.27, 37.74], [-8.98, 3.65, 35.89], [-11.29, 0.88, 35.89], [-9.3, 0.19, 35.89], [-10.97, 2.97, 35.89], [-2.35, 3.28, 34.04], [-0.24, 0.49, 34.04], [-2.73, 0.67, 33.54], [-11.72, 3.42, 33.54], [-10.34, 2.14, 31.75], [-9.98, 4.96, 32.14], [-2.81, 3.29, 31.76], [-11.67, 0.53, 31.8], [-1.56, 1.66, 31.46], [-1.07, 4.4, 31.48], [-8.99, 0.56, 30.01], [-11.59, 3.16, 29.81], [-9.0, 3.64, 29.63], [-11.5, 0.4, 29.41], [-4.07, 2.27, 28.12], [-2.18, 1.46, 27.36], [-3.15, 3.31, 52.47], [-5.05, 3.34, 52.74], [-8.26, 3.42, 50.64], [-6.12, 0.72, 50.45], [-8.47, 0.49, 50.04], [-5.79, 3.24, 50.31], [-3.96, 1.74, 48.48], [-4.44, 4.5, 48.55], [-8.65, 3.36, 48.2], [-5.7, 0.59, 48.39], [-6.99, 2.18, 47.97], [-7.41, 4.97, 48.01], [-2.88, 0.7, 46.47], [-5.6, 3.47, 46.46], [-3.19, 3.26, 45.97], [-5.29, 0.49, 45.97], [-6.03, 0.87, 44.12], [-8.34, 3.65, 44.12], [-6.35, 2.97, 44.12], [-8.03, 0.19, 44.12], [-5.3, 0.5, 42.27], [-3.18, 3.27, 42.27], [-5.6, 3.47, 41.78], [-2.87, 0.7, 41.78], [-7.2, 4.83, 40.28], [-7.16, 2.06, 40.28], [-5.71, 0.65, 40.0], [-8.65, 3.43, 40.01], [-4.2, 4.84, 39.74], [-4.25, 2.06, 39.73], [-5.82, 3.48, 38.23], [-8.55, 0.69, 38.23], [-6.13, 0.49, 37.74], [-8.24, 3.27, 37.74], [-3.09, 3.65, 35.89], [-5.4, 0.88, 35.89], [-3.4, 0.19, 35.89], [-5.08, 2.97, 35.89], [-8.24, 3.28, 34.04], [-6.13, 0.49, 34.04], [-8.47, 0.71, 33.56], [-5.84, 3.62, 33.65], [-4.46, 2.24, 32.34], [-4.1, 4.94, 31.93], [-8.67, 3.42, 31.8], [-5.62, 0.76, 31.63], [-7.29, 1.98, 31.3], [-7.12, 4.85, 31.63], [-2.44, 0.14, 29.7], [-5.67, 3.63, 30.19], [-3.28, 3.41, 29.6], [-4.93, 0.86, 29.4], [-8.13, 3.09, 27.9], [-9.39, 1.5, 27.36]], "largest_force_eV_per_A": 0.073}, "notes_on_the_results": {"warnings": ["PbTiO₃'s bare levels, and so the dipole, are those of its partly filled plane, and may be far from a real surface's. So may the line-up, where the crystals hardly bond.", "The slab of Sr₂In₂O₅ carries a field, by which its levels are put 0.41 eV lower at the interface than in its middle. The values are less sure for that.", "In the slab of Sr₂In₂O₅, the elements' potentials have shifted from the bulk's by amounts that differ by 0.26 eV, and their mean places its edges.", "Alone, the slab of Sr₂In₂O₅ has states deep in its gap, as a face that isn't fully reconstructed does. Its bare levels, the dipole and the work may therefore be far from a real surface's, and so may the line-up where the crystals hardly bond.", "The joined cell has next to no gap in r²SCAN, so the offsets depend on how the states there are filled.", "The joined cell has rearranged, moving an atom of Pb in PbTiO₃ by 1.4 Å and an atom of O in Sr₂In₂O₅ by 3.4 Å, and another search could end elsewhere.", "Alone, the slab of PbTiO₃ has rearranged, moving an atom of Pb by 1.8 Å. Its bare levels are that slab's, and the work is measured against it.", "Alone, the slab of Sr₂In₂O₅ has rearranged, moving an atom of Sr by 3.4 Å. Its bare levels are that slab's, and the work is measured against it.", "The joined cell is the search's own, and wasn't started again from the lower bare film, so it may not be the lowest. A lower one would have a higher work, and could have another line-up and dipole.", "The comparison with measurements had each search's own bare slabs and joined cell, so it doesn't test a work that is found this way.", "The comparison with measurements had no search of the whole zone, and took every spin–orbit shift from r²SCAN, so it doesn't test how the edges of PbTiO₃ are found here."], "why_null": "Values of work_of_separation_J_per_m2, bare_ionisation_energy_eV, bare_electron_affinity_eV and interface_dipole_eV that aren't known to be sound are left out."}, "run_times": ["structure search with the learned potential PET-MAD and D3 (213 atoms): 810 s on 16 vCPUs (AMD EPYC).", "r²SCAN+rVV10 potentials and edges of a bulk crystal in our DFT code, 2 runs (5 to 18 atoms): 7 to 13 s each on 16 vCPUs (AMD EPYC).", "HSE06 band edges of a bulk crystal in our DFT code (5 atoms): 5 s on 16 vCPUs (AMD EPYC).", "HSE06 band edges of a bulk crystal in our DFT code (18 atoms): 15 s on 60 vCPUs (AMD EPYC).", "r²SCAN+rVV10 relaxation of a slab in our DFT code, 3 runs (105 to 213 atoms): 133 to 960 s each on 16 vCPUs (Intel Xeon).", "r²SCAN+rVV10 single point of a slab in our DFT code, 3 runs (105 to 213 atoms): 76 to 677 s each on 16 vCPUs (Intel Xeon).", "r²SCAN+rVV10 relaxation of the film that starts from the table's slab in our DFT code (108 atoms): 428 s on 16 vCPUs (Intel Xeon).", "r²SCAN+rVV10 single point of the film that starts from the table's slab in our DFT code (108 atoms): 138 s on 16 vCPUs (Intel Xeon).", "HSE06 band edges of PbTiO₃, at listed points and over the zone, in our DFT code (5 atoms): 7 s on 16 vCPUs (AMD EPYC).", "HSE06 band edges of PbTiO₃ over the zone, without and with spin–orbit coupling, each started from r²SCAN, in our DFT code (5 atoms): 71 s on 16 vCPUs (Intel Xeon).", "HSE06 band edges of Sr₂In₂O₅, at listed points and over the zone, in our DFT code (18 atoms): 29 s on 16 vCPUs (Intel Xeon)."]}